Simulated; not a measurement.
{"formula": "Sr6Se5", "space_group": "C2/m", "property": "Seebeck coefficient against doping and temperature", "of": {"carriers": "holes"}, "method": {"name": "Boltzmann equation at a constant relaxation time, on HSE06's bands with spin–orbit coupling, as our own script fitted them to its levels and r²SCAN's", "program": "The DFT code and BoltzTraP2 26.3.1", "known_error": "In our tests on 16 doped crystals with gaps under 1 eV in r²SCAN, it missed 66 measured coefficients by 20 μV/K in the median, and nine in ten by under 70."}, "notes": ["BoltzTraP2 interpolated the bands from 425 k-points that symmetry leaves distinct, and misses further points near the edges by about 2 meV.", "Each mass is that of one parabolic band with as many holes and the same conductivity or Seebeck coefficient. Those are of the holes alone, and count the undoped crystal's own among them.", "The values without an axis are for grains of all orientations side by side. In so low a symmetry the axes are the conductivity's principal ones, which are found anew at each doping and temperature.", "While one sign of carrier conducts, the coefficient depends on how the relaxation time changes with energy, and not on its length. The second set of values has scattering in proportion to the density of states, which in doped crystals missed measurements by more, nearly always falling short, and sometimes had the wrong sign.", "The highest power factor is sought among the dopings of 10¹⁷ to 10²¹ per cm³ that give the coefficient the carriers' own sign, and leave the Fermi level within 0.5 eV of the gap.", "Doping only moves the Fermi level in the static crystal's bands, which is crude at 10²¹ per cm³. Phonon drag and polarons are left out, and whether the crystal can be so doped or so heated isn't calculated."], "caution": "Some of these results are doubtful; see the notes after them.", "structure": {"cell": {"a": 7.625, "b": 13.206, "c": 7.627, "beta": 109.5}, "sites": [["Sr", "4i", 0.252, 0, 0.7492], ["Sr", "8j", 0.2482, 0.3346, 0.7484], ["Se", "2a", 0, 0, 0], ["Se", "4g", 0, 0.3322, 0], ["Se", "4h", 0, 0.1665, 0.5]], "relaxed_in": "r²SCAN+rVV10", "starting_structure": "a guess, made by putting other elements into a known structure and scaling its cell"}, "values": {"net_doping_per_cm3": [1e+18, 1e+19, 1e+20, 1e+21], "seebeck_coefficient_microvolt_per_K": {"300 K": [726, 528, 330, 133], "600 K": [78, 551, 367, 163], "900 K": [-351, -143, 348, 172]}, "seebeck_coefficient_with_scattering_by_density_of_states_microvolt_per_K": {"300 K": [720, 523, 330, 176], "600 K": [-476, 546, 442, 250], "900 K": [-408, -345, 364, 261]}, "seebeck_coefficient_by_axis_microvolt_per_K": {"best conducting": {"300 K": [711, 513, 315, 118], "600 K": [226, 542, 353, 149], "900 K": [-304, -56, 344, 160]}, "second": {"300 K": [732, 534, 335, 133], "600 K": [-72, 547, 370, 187], "900 K": [-395, -236, 363, 188]}, "third": {"300 K": [769, 570, 372, 172], "600 K": [-3, 574, 394, 166], "900 K": [-357, -162, 339, 178]}}, "conductivity_over_relaxation_time_1e18_per_ohm_m_s": {"300 K": [0.0088, 0.088, 0.87, 7.7], "600 K": [0.014, 0.071, 0.69, 6.4], "900 K": [0.3, 0.21, 0.63, 5.7]}, "conductivity_over_relaxation_time_by_axis_1e18_per_ohm_m_s": {"best conducting": {"300 K": [0.016, 0.15, 1.5, 13], "600 K": [0.019, 0.11, 1.1, 9.6], "900 K": [0.32, 0.25, 0.91, 8.1]}, "second": {"300 K": [0.0062, 0.062, 0.61, 5.6], "600 K": [0.012, 0.051, 0.5, 5.0], "900 K": [0.3, 0.2, 0.5, 4.8]}, "third": {"300 K": [0.0046, 0.046, 0.46, 5.0], "600 K": [0.011, 0.05, 0.49, 4.7], "900 K": [0.26, 0.18, 0.47, 4.2]}}, "undoped_seebeck_coefficient_microvolt_per_K": {"600 K": -497, "900 K": -364}, "undoped_seebeck_coefficient_with_scattering_by_density_of_states_microvolt_per_K": {"600 K": -610, "900 K": -409}, "undoped_seebeck_coefficient_by_axis_microvolt_per_K": {"best conducting": {"600 K": -422, "900 K": -324}, "second": {"600 K": -550, "900 K": -403}, "third": {"600 K": -529, "900 K": -370}}, "undoped_conductivity_over_relaxation_time_1e18_per_ohm_m_s": {"600 K": 0.021, "900 K": 0.31}, "undoped_conductivity_over_relaxation_time_by_axis_1e18_per_ohm_m_s": {"best conducting": {"600 K": 0.023, "900 K": 0.34}, "second": {"600 K": 0.021, "900 K": 0.33}, "third": {"600 K": 0.018, "900 K": 0.27}}, "undoped_carriers_of_each_sign_per_cm3": {"600 K": 3.8e+17, "900 K": 6.2e+18}, "fermi_level_below_the_valence_band_top_eV": {"300 K": [-0.16, -0.1, -0.04, 0.03], "600 K": [-0.36, -0.25, -0.13, 0.01], "900 K": [-0.44, -0.38, -0.22, -0.02]}, "conductivity_mass_in_electron_masses": {"300 K": [3.2, 3.2, 3.3, 3.7], "600 K": [4.0, 4.0, 4.1, 4.4], "900 K": [4.6, 4.6, 4.6, 5.0]}, "seebeck_mass_in_electron_masses": {"300 K": [6.1, 6.1, 6.0, 5.2], "600 K": [4.1, 4.1, 4.0, 3.5], "900 K": [3.0, 3.0, 2.9, 2.5]}, "highest_power_factor_over_relaxation_time_1e10_W_per_m_K2_s": {"300 K": 15, "600 K": 18, "900 K": 17}, "doping_at_that_power_factor_per_cm3": {"300 K": 6e+20, "600 K": 7e+20, "900 K": 8e+20}, "seebeck_coefficient_at_that_power_factor_microvolt_per_K": {"300 K": 182, "600 K": 195, "900 K": 197}, "gap_of_these_bands_eV": 0.71}, "ground_state": {"method": "r²SCAN+rVV10", "program": "dft", "energy_above_hull_meV_per_atom": 43, "magnetic_order": "none"}, "notes_on_the_results": {"notes": ["The bands are r²SCAN's, corrected by a fit to HSE06's own levels at 38 k-points. Near the edges the fit misses a point that is left out of it by about 1 meV, on average.", "The bands have a gap of 0.71 eV, against a gap of 0.43 eV in r²SCAN with spin–orbit coupling. HSE06 was made self-consistent on a thin k-mesh, which can widen a narrow gap by about 0.05 eV.", "Within 0.3 eV of their top, the valence bands have maxima at a point near k = (0.42, 0.02, 0.23) (2 valleys). Here k is in the reciprocal axes of the conventional cell. Valleys with a barrier of under 15 meV between them count as one.", "The undoped crystal's own electrons and holes change the coefficient by 10 μV/K or more up to 10¹⁹ per cm³ at 600 K and up to 10²⁰ at 900 K, and the second set's often at heavier doping and lower temperature too. Those values, of which some even have their sign reversed, hang on the gap, and on giving electrons and holes the same relaxation time.", "The undoped values hang on the gap, and the coefficient above all on the assumption that electrons and holes have the same relaxation time. At 300 K the gap is too wide for the sums to give them.", "The remaining notes are on the crystal's structure and ground state.", "In r²SCAN+rVV10, a gap as narrow as this crystal's is often half the real one, or less."]}, "run_times": {"this_property": ["r²SCAN single point, 2 runs (11 atoms): 12 s (3×3×3 k-mesh) and 17 s (96 k-points) on 4 vCPUs (AMD EPYC).", "r²SCAN single point with band energies, 2 runs (11 atoms, 4×4×4 k-mesh): 10 s (bands at 45 k-points) and 15 s (bands at 95 k-points) on 16 vCPUs (AMD EPYC).", "r²SCAN+SOC single point with band energies, 8 runs (11 atoms, 60 k-points): from 15 s (bands at 2 k-points) to 77 s (bands at 93 k-points) on 16 vCPUs (Intel Xeon), summing to 6.7 min.", "Gaussian-process model of a hybrid's correction to the bands, 3 runs: 1 to 2 s each on 4 vCPUs (Intel Xeon), summing to 5 s.", "HSE06+SOC single point with band energies, 3 runs (11 atoms, 18 k-points, light settings): from 82 s (bands at 9 k-points) to 1.9 min (bands at 12 k-points) on 32 vCPUs (Intel Xeon), summing to 5.1 min.", "BoltzTraP2, band interpolation and Boltzmann transport (11 atoms, 5 bands, 425 irreducible k-points): 6 s on 4 vCPUs (Intel Xeon).", "BoltzTraP2, band interpolation and search for valleys (11 atoms, 5 bands, 425 irreducible k-points): 5 s on 4 vCPUs (Intel Xeon).", "Together these used 4.7 vCPU-hours."]}}